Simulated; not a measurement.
{"material": "P-3m1 CaZn₂As₂(0001) on P6₃/mmc SrCuAs(0001)", "family": "junctions of semiconductors and insulators", "design": {"substrate": "SrCuAs", "film": "CaZn2As2", "fit": 1}, "method": "One abrupt interface between two stoichiometric slabs in vacuum, at 0 K, with the film strained to the substrate. Indices are on the axes of each space group's standard setting. Each crystal was relaxed beforehand in r²SCAN+rVV10 in VASP. The learned potential PET-MAD ranked its faces and endings, and with D3 chose the arrangement, and but for magnetic metals and some other magnets set the film's thinning and inner displacements and each slab's far face, which DFT holds as they are. r²SCAN+rVV10 in our DFT code (PAW, 480 eV, dipole correction) relaxed up to 6 Å on each side of the interface, and the same atoms of each slab alone, for up to three pairs of endings. The values are those of the pair with the highest work of separation less the cost of its two cuts, which is the potential's less what the bare slabs gain in DFT. Band edges are those of the unstrained bulk crystals in HSE06, plus any spin–orbit shift from r²SCAN in VASP, lined up by the atoms' potentials in each slab's middle, and followed to the interface along any field there.", "check_against_measurements": {"summary": "The valence offsets were compared with published measurements on 103 pairs, whatever face was measured, and the conduction offsets on 40, many of them derived from measured gaps. They were 0.91 and 0.93 eV off (root mean square). Half of the valence offsets were within 0.38 eV, but 19 missed by over 1 eV, and the worst by 3.9 eV. Sorted afterwards, those with a face that is said to be made neutral by a partly filled plane, or with a warning of a field, did no better than predicting no change, and those with a gap of over 6 eV were about 1.2 eV off. The work and the dipole are unchecked. About a fifth of the library was added after this comparison: most of its magnets, ordered alloys and semimetals, every crystal of over 24 atoms, and those with Pr, Nd or a noble gas.", "properties": {"valence offset": {"bar": "missed, with a mean error in a change of 0.92 eV, against a bar of 0.35 and 1.76 for predicting no change", "least_change_taken_as_resolved": "0.95 eV"}, "conduction offset": {"bar": "missed, with a mean error in a change of 0.70 eV, against a bar of 0.35 and 1.42 for predicting no change", "least_change_taken_as_resolved": "0.95 eV"}}}, "warnings": ["Nothing tests how far the two crystals would react in time, or whether this interface could be grown. Other faces, endings or oxygen contents can give very different values."], "caution": "Some of these results are doubtful; see the notes after them.", "substrate": {"formula": "SrCuAs", "space_group": "P6_3/mmc", "lattice_lengths_A": [4.242, 4.242, 8.512], "face": "(0001)", "cells_in_the_ending": 2, "outer_planes_before_relaxing": "Sr, Cu₂As₂ at 2.1 Å", "on_the_relaxed_bare_face": "each element's outermost atom lies at a depth of 0.0 Å for Sr, 1.6 Å for As and 1.6 Å for Cu", "hse06_gap_eV": 0.52, "r2scan_rvv10_gap_without_spin_orbit_coupling_eV": 0.11, "spin_orbit_coupling_included": true, "bare_ionisation_energy_eV": 1.88, "bare_electron_affinity_eV": 1.36}, "film": {"formula": "CaZn2As2", "space_group": "P-3m1", "lattice_lengths_A": [4.134, 4.134, 6.963], "face": "(0001)", "cells_in_the_ending": 1, "outer_planes_before_relaxing": "Zn, As at 0.8 Å, Ca at 2.6 Å", "on_the_relaxed_bare_face": "each element's outermost atom lies at a depth of 0.0 Å for Zn, 0.3 Å for As and 2.3 Å for Ca", "note": "The lattice lengths are the unstrained crystal's, and the bare levels the strained film's.", "hse06_gap_eV": 1.21, "r2scan_rvv10_gap_without_spin_orbit_coupling_eV": 0.89, "spin_orbit_coupling_included": true, "bare_ionisation_energy_eV": 4.67, "bare_electron_affinity_eV": 3.46}, "fit": "2 cells of CaZn₂As₂(0001) on 2 of SrCuAs(0001), with [11-20] along [2-1-10], in 31.2 Å² and 76 atoms; the film is strained by +2.6% and +2.6% in the plane and −1.3% along its normal", "values": {"valence_offset_eV": -0.95, "conduction_offset_eV": -0.27, "work_of_separation_J_per_m2": 1.09, "shortest_distance_across_A": 2.54, "interface_dipole_eV": 1.84, "alignment": "staggered (type II), with the lower conduction edge in CaZn₂As₂ and the higher valence edge in SrCuAs"}, "standard_errors": {"valence_offset_eV": 0.2, "conduction_offset_eV": 0.2, "interface_dipole_eV": 0.2}, "definitions": {"valence_offset_eV": "The film's valence edge less the substrate's.", "conduction_offset_eV": "The film's conduction edge less the substrate's.", "work_of_separation_J_per_m2": "The energy to part the interface into two relaxed slabs, with the film still strained.", "shortest_distance_across_A": "The shortest distance between an atom of the substrate and one of the film.", "interface_dipole_eV": "How far joining raises the film's levels against the substrate's, from where a common vacuum level puts them.", "standard_errors": "Rough allowances for tied endings, a field in a slab, charge in r²SCAN's bands or a semimetal's gap on the k-mesh. They aren't statistical, and leave out the method's own error."}, "search": ["the learned potential PET-MAD, with D3's dispersion, relaxed 32 placings, and has a work of separation of 1.25 J/m² for this one", "SrCuAs(0001) is made neutral by a partly filled outer plane, and ends, before relaxing and in 2 cells of its face, in Sr, Cu₂As₂ at 2.1 Å", "CaZn₂As₂ ends, before relaxing and in one cell of its face, in Zn, As at 0.8 Å, Ca at 2.6 Å"], "other_endings": [], "bonding": "shortest distance across 2.54 Å (Zn–As, the film's atom first); contacts within 1.17 times their covalent radii and 0.7 Å of both atoms' shortest: Zn–As 3.2 per nm² at 2.54 Å, Zn–Sr 9.6 per nm² at 3.07–3.16 Å, As–Sr 9.6 per nm² at 3.22–3.27 Å", "structure": {"cell_A": [[-2.121, 3.674, 0.0], [-6.363, -3.674, 0.0], [0.0, 0.0, 64.8]], "symbols": "Sr Cu As Cu As Sr Sr Cu As Cu As Sr Sr Cu As Cu As Sr Sr Cu As Cu As Sr Sr Cu As Cu As Sr Sr Cu As Cu As Sr Zn As Ca As Zn Zn As Ca As Zn Zn As Ca As Zn Zn As Ca As Zn Zn As Ca As Zn Zn As Ca As Zn Zn As Ca As Zn Zn As Ca As Zn", "substrate_atoms": 36, "positions_from_the_learned_potential_A": [[-6.3, -3.64, 6.63], [-4.3, 2.42, 8.32], [-2.15, 1.21, 8.31], [-6.31, -1.19, 8.46], [-4.24, -2.44, 8.44], [-0.01, -0.01, 10.52], [-4.23, 0.01, 10.49], [-2.12, 1.22, 12.62], [-4.24, 2.45, 12.62], [-4.24, -2.45, 12.62], [-6.36, -1.22, 12.62], [0.0, 0.0, 14.75], [-4.24, -0.0, 14.75], [-4.24, 2.45, 16.87], [-2.12, 1.22, 16.87], [-6.36, -1.22, 16.87], [-4.24, -2.45, 16.87], [0.0, 0.0, 19.0], [-4.24, -0.0, 19.0], [-2.12, 1.22, 21.13], [-4.24, 2.45, 21.13], [-4.24, -2.45, 21.13], [-6.36, -1.22, 21.13], [0.0, 0.0, 23.26], [-4.24, -0.0, 23.26], [-4.24, 2.45, 25.39], [-2.12, 1.22, 25.39], [-6.36, -1.22, 25.39], [-4.24, -2.45, 25.39], [-0.01, 0.0, 27.54], [-4.24, -0.0, 27.49], [-2.08, 1.24, 29.58], [-4.23, 2.45, 29.49], [-6.39, 1.21, 29.55], [-6.39, -1.24, 29.71], [-4.16, 0.05, 31.39], [-2.23, 1.16, 58.17], [-4.35, 2.38, 57.83], [-2.24, 3.6, 55.92], [-2.23, 1.16, 54.14], [-4.35, 2.38, 53.41], [-2.23, 1.16, 51.59], [-4.35, 2.38, 50.84], [-2.23, 3.6, 49.06], [-2.23, 1.16, 47.28], [-4.35, 2.38, 46.54], [-2.23, 1.16, 44.72], [-4.35, 2.38, 43.97], [-2.23, 3.6, 42.19], [-2.23, 1.16, 40.41], [-4.35, 2.38, 39.66], [-2.23, 1.16, 37.84], [-4.35, 2.39, 37.06], [-6.36, -3.67, 35.35], [-2.16, 1.2, 33.57], [-4.32, 2.4, 33.49], [-6.47, 1.16, 58.17], [-6.47, -1.29, 57.83], [-4.36, -0.07, 55.92], [-6.47, 1.16, 54.14], [-6.47, -1.3, 53.41], [-6.47, 1.16, 51.59], [-6.47, -1.29, 50.84], [-4.35, -0.07, 49.06], [-6.47, 1.16, 47.28], [-6.47, -1.3, 46.54], [-6.47, 1.16, 44.72], [-6.47, -1.29, 43.97], [-4.35, -0.07, 42.19], [-6.47, 1.16, 40.41], [-6.47, -1.3, 39.66], [-6.47, 1.16, 37.84], [-6.48, -1.3, 37.12], [-4.46, -0.13, 35.38], [-6.48, 1.16, 33.37], [-6.71, -1.42, 32.26]], "relaxed_positions_A": [[-6.3, -3.64, 6.63], [-4.3, 2.42, 8.32], [-2.15, 1.21, 8.31], [-6.31, -1.19, 8.46], [-4.24, -2.44, 8.44], [-0.01, -0.01, 10.52], [-4.23, 0.01, 10.49], [-2.12, 1.22, 12.62], [-4.24, 2.45, 12.62], [-4.24, -2.45, 12.62], [-6.36, -1.22, 12.62], [0.0, 0.0, 14.75], [-4.24, 0.0, 14.75], [-4.24, 2.45, 16.87], [-2.12, 1.22, 16.87], [-6.36, -1.22, 16.87], [-4.24, -2.45, 16.87], [0.0, 0.0, 19.0], [-4.24, 0.0, 19.0], [-2.12, 1.22, 21.13], [-4.24, 2.45, 21.13], [-4.24, -2.45, 21.13], [-6.36, -1.22, 21.13], [0.0, 0.0, 23.26], [-4.24, 0.0, 23.26], [-4.24, 2.45, 25.39], [-2.12, 1.22, 25.39], [-6.36, -1.22, 25.39], [-4.24, -2.45, 25.39], [-0.01, -0.0, 27.53], [-4.24, 0.0, 27.49], [-2.09, 1.24, 29.59], [-4.22, 2.46, 29.51], [-6.4, 1.2, 29.58], [-6.4, -1.24, 29.73], [-4.16, 0.05, 31.36], [-2.21, 1.17, 58.21], [-4.33, 2.39, 57.87], [-2.22, 3.62, 55.95], [-2.22, 1.17, 54.18], [-4.34, 2.39, 53.44], [-2.21, 1.17, 51.62], [-4.34, 2.39, 50.88], [-2.22, 3.62, 49.1], [-2.22, 1.17, 47.32], [-4.34, 2.39, 46.57], [-2.21, 1.17, 44.75], [-4.34, 2.39, 44.01], [-2.22, 3.62, 42.23], [-2.22, 1.17, 40.45], [-4.34, 2.39, 39.7], [-2.21, 1.17, 37.88], [-4.33, 2.4, 37.11], [-6.35, -3.66, 35.36], [-2.16, 1.2, 33.6], [-4.3, 2.41, 33.44], [-6.46, 1.17, 58.21], [-6.46, -1.28, 57.87], [-4.34, -0.06, 55.95], [-6.46, 1.17, 54.18], [-6.46, -1.28, 53.44], [-6.46, 1.17, 51.62], [-6.46, -1.28, 50.88], [-4.34, -0.06, 49.1], [-6.46, 1.17, 47.32], [-6.46, -1.28, 46.57], [-6.46, 1.17, 44.75], [-6.46, -1.28, 44.01], [-4.34, -0.06, 42.23], [-6.46, 1.17, 40.45], [-6.46, -1.28, 39.7], [-6.46, 1.17, 37.88], [-6.46, -1.28, 37.16], [-4.43, -0.11, 35.38], [-6.47, 1.16, 33.39], [-6.71, -1.42, 32.24]], "largest_force_eV_per_A": 0.048}, "notes_on_the_results": {"warnings": ["Alone, the slab of SrCuAs has states deep in its gap, as a face that isn't fully reconstructed does. Its bare levels, the dipole and the work may therefore be far from a real surface's, and so may the line-up where the crystals hardly bond.", "In r²SCAN's narrower gaps the two crystals' bands overlap, so charge that passes between them may make the offsets too small."]}, "run_times": ["structure search with the learned potential PET-MAD and D3 (76 atoms): 102 s on 16 vCPUs (AMD EPYC).", "r²SCAN+rVV10 potentials and edges of a bulk crystal in our DFT code, 2 runs (5 to 6 atoms): 8 s each on 16 vCPUs (AMD EPYC, Intel Xeon).", "HSE06 band edges of a bulk crystal in our DFT code, 2 runs (5 to 6 atoms): 10 to 12 s each on 16 vCPUs (AMD EPYC, Intel Xeon).", "r²SCAN+rVV10 relaxation of a slab in our DFT code, 2 runs (36 to 76 atoms): 169 to 1,666 s each on 16 vCPUs (Intel Xeon).", "r²SCAN+rVV10 single point of a slab in our DFT code, 2 runs (36 to 76 atoms): 341 to 1,543 s each on 16 vCPUs (Intel Xeon).", "r²SCAN+rVV10 relaxation of a slab in our DFT code (40 atoms): 30 s on 16 vCPUs (Intel Xeon).", "r²SCAN+rVV10 single point of a slab in our DFT code (40 atoms): 49 s on 16 vCPUs (Intel Xeon)."]}